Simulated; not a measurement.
{"step": "SiH(CH3)2* → SiHCH3* + CH3*", "face": "Ru(0001)", "method": "r²SCAN+rVV10 single points in two plane-wave PAW programs, our DFT code and VASP 6.6.1 (at 600 eV, mostly on its GW or hard potentials, with real-space projectors and from a rough start in RPBE), on a saddle and the minima on its two sides, as rev-vdW-DF2 made them from a learned potential's path. They share the slab of 64 atoms, the k-mesh and the smearing. Both values are without spin, so that they can be compared. rev-vdW-DF2 found no moment at the saddle, though r²SCAN may have a lower, magnetic state. The minima needn't be the lowest states of the reactants and products, and a star marks what is adsorbed. This tests the programs, and says nothing of the functional's own error.", "bonded": {"before": "Si to 3 Ru; H to 1 Ru", "top": "Si to 3 Ru; H to 1 Ru; C to 1 Ru", "after": "Si to 3 Ru; H to 1 Ru (×2); C to 2 Ru"}, "top_above_the_minimum_before_it_eV": {"our DFT code": 0.347, "VASP": 0.355, "difference": "0.008 eV, 2.3% of their mean size"}, "top_above_the_minimum_after_it_eV": {"our DFT code": 0.443, "VASP": 0.447, "difference": "0.004 eV, 0.9% of their mean size"}, "run_times": ["r²SCAN+rVV10 single point on a slab in our DFT code, with a search for lower electronic states, 3 runs (74 atoms): 136 to 297 s each on 16 vCPUs (AMD EPYC, Intel Xeon)."]}